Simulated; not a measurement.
{"formula": "V2MnGe", "space_group": "Ama2", "property": "magnetic ground state among collinear orders", "method": {"name": "r²SCAN", "program": "dft", "known_error": "On metals of V to Ni other than oxides and halides in our tests, it told rightly whether a magnet has a net moment or is an antiferromagnet in 82 of 96, made strong magnets' net moments 14% too large on average, and gave moments to 13 of 22 that have no magnetic order. Its competing phases and elements may have used any of our builds. Put on one zero, their energies agreed within 0.13 meV per atom in nine of ten, but about one magnetic run in fifty ended in another state."}, "notes": ["The moments are spins alone, and a site's is that within a sphere whose radius is about 0.4 of its atom's shortest bond.", "A label such as V1 counts that element's sites, in the structure's order.", "The polarisation is averaged over about 0.1 eV.", "Moments that are too large can reverse the polarisation's sign, as they do in iron.", "In our tests r²SCAN made most magnetic metals' net moments too large, a few by over half. A weak moment can be several times too large, and even a large one may not be real."], "caution": "Some of these results are doubtful; see the notes after them.", "values": {"magnetic_order": "ferrimagnetic", "kind_of_order_is_decided_in_this_method": true, "net_moment_μB_per_formula_unit": 0.84, "magnetisation_T": 0.19, "site_moments_μB": {"V1": -0.18, "V2": -1.06, "Mn": 2.43}, "spin_polarisation_at_fermi_level_percent": 20, "list_of_orders": [{"order": "the ground state's order (spins opposed in all of the Mn–V2 pairs at 2.33 Å, all at 2.37 Å, none of the V2–V2 pairs at 2.86 Å and none of the Mn–Mn pairs at 2.88 Å)", "energy_meV_per_magnetic_atom": 0}, {"order": "spins opposed in all of the Mn–V2 pairs at 2.33 Å, all at 2.37 Å, all of the V2–V2 pairs at 2.86 Å and all of the Mn–Mn pairs at 2.88 Å (0.8 μB on V)", "energy_meV_per_magnetic_atom": 44}, {"order": "spins opposed in all of the Mn–V2 pairs at 2.33 Å, none at 2.37 Å, none of the V2–V2 pairs at 2.86 Å and none of the Mn–Mn pairs at 2.88 Å (0.3 μB on V)", "energy_meV_per_magnetic_atom": 60}]}, "structure": {"cell": {"a": 4.693, "b": 6.672, "c": 6.641}, "sites": [["V", "4a", 0, 0, 0], ["V", "4b", 0.25, 0.122, 0.3741], ["Mn", "4b", 0.25, 0.3748, 0.1224], ["Ge", "4b", 0.25, 0.2477, 0.749]], "relaxed_in": "r²SCAN", "starting_structure": "a guess, made by putting other elements into another crystal's structure, and relaxing or resizing it with learned potentials"}, "ground_state": {"method": "r²SCAN", "program": "dft", "energy_above_hull_meV_per_atom": 14}, "notes_on_the_results": {"notes": ["By their coarse meshes of k-points, the list's energies can be several meV off.", "Spins are opposed in all of the Mn–V2 pairs at 2.33 Å and in all at 2.37 Å.", "This is the lowest state found from 27 collinear starts. The list's distances and energies, per magnetic atom, are from rougher runs with fewer k-points, on the structure relaxed from parallel spins. Some spins of a parallel start turned over by themselves, so there is no relaxed parallel state to compare with. The list leaves out further states, from +67 up. The atoms that count as magnetic here are half of the V and all of the Mn."]}}